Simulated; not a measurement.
{"property": "local vibrational modes of a defect", "host": "zinc-blende AlAs", "formula": "AlAs", "defect": "O on a site of As paired with an interstitial H", "symbol": "O_As–H_i", "charge": "0", "space_group_of_the_host": "F-43m", "series": ["Local modes of an interstitial H paired with another defect, in zinc-blende AlAs", "Local modes of O_As–H_i in zinc-blende AlAs, by charge", "Local modes of O_As–H_i(0) across hosts"], "method": "Every value is calculated by DFT, and not measured, in the plane-wave PAW program VASP 6.6.1, and is in the meta-GGA r²SCAN unless it's under another method's name. The cell has 64 sites, on the lattice of r²SCAN in our DFT code, with a shifted 2×2×2 k-mesh, a cutoff of 500 eV and the PAW files Al, As_GW, H_GW and O_GW_new. Each run began with a rough one in PBEsol. The form and spin that it starts from were the lowest at this charge in HSE06, in a search of many sites, shapes and spins in our DFT code, on an earlier build, in which this charge is stable for some Fermi levels. That leaves out states whose carrier spreads into the host's bands. Such a search misses a lower form in about 4% of cases. r²SCAN relaxed that start, and moved each light atom (H#2 and O#1) by ±0.02 Å along three axes. The other force constants began as the perfect supercell's in r²SCAN, with guessed springs for new bonds. Those that a local mode needs were then calculated, by further moves along it, until at least 95% of it lay along calculated moves. That analysis is by our own code. To compare methods, r²SCAN, the screened hybrid HSE06 and the GGAs PBEsol and RPBE were each set to relax the defect in a cell of 64 sites with one k-point, and to move it there along the highest of those modes, up to three (only the highest of a degenerate set), allowing for a small change in their shape. All keep that one lattice. Each method's own would change its values. A stretch's anharmonic levels solve Schrödinger's equation on r²SCAN's curve along that mode alone. That leaves out its coupling to bends, rotation and the neighbours' own motion, which matters most for H between two atoms or in a strong hydrogen bond. There is no dispersion term, spin–orbit coupling, temperature or zero-point expansion of the lattice.", "lab_check": "For modes of H, r²SCAN passed a check against 43 measured lines, mostly stretches, in Si, Ge, III–V and II–VI compounds and oxides. Taking the anharmonic fundamental where one is given, it was 3.3% off on average and 12% at worst, and its changes between defects in one host were 15% off, with the right sign in all 61 that were over 3%. Ten of those stretches have only a harmonic value, which was 5% too high on average. With the same anharmonic shifts, HSE06 was about 4% off (mostly too high), PBEsol 6% (mostly too low) and RPBE 3%. For modes of heavier atoms, r²SCAN passed a check against 45 measured lines in semiconductors, with none in an oxide. It found no mode for one. Its harmonic values of the rest were 2.0% off on average and 9% at worst, and its changes between defects in one host were 8% off, with the right sign in 269 of the 270 that were over 3%. HSE06 was about 2% off, and PBEsol and RPBE 3 to 4% too low. Over both H and heavier atoms, 45 isotope shifts were 4.6% off. Most of the measured lines were read in abstracts, reviews and tables, and no mode in a gap of the host's bands was among them.", "known_error": "No larger cell was tried in this host. In silicon, a cell of this size with this k-mesh mostly gave wavenumbers up to 3% lower than one of 216 sites, and another structure for H beside Pt or Ag. Harder PAW files at 950 eV changed 115 defects' modes by 0.5% on average and 7% at most. Moving every atom changed three defects' by at most 0.2%. A mode near a band's edge can count as local in one cell and not in another, and one can be missed if it's weakly localised, above all in a gap, or if it lies mostly on a displaced neighbour. Under 1,000 cm⁻¹ HSE06's values, which come from its forces, are now and then rough. ", "definitions": "A local mode here lies outside the perfect crystal's phonon bands (over 1% above their top, or in a gap and 2.5% clear of them), and has at least 30% of its kinetic energy on the light atoms and their neighbours. The defect's other atoms may have modes of their own, which are given apart, and only where they were calculated and lie over 2% above the bands. The point group is that of the atoms within about 3 Å of the defect, to 0.05 Å. Modes that it makes degenerate are given as one, at their mean, since the cell's shape and its k-points can split them, and can lower the point group too. Wavenumbers are harmonic unless they're called anharmonic, and are for each element's commonest isotope. Whether a mode shows in infrared absorption or Raman scattering isn't calculated. A light atom's force constants and own wavenumbers are with every other atom held, along its three principal axes, and aren't lines of a spectrum. Its quartiles are those of the wavenumbers among which its kinetic energy along that axis is shared once all atoms move. Inside the host's bands these are rough, since they rest mostly on the perfect crystal's force constants, and are no sharp lines. A small v is a vacancy.", "notes": ["It may have further local modes, whose calculation didn't settle."], "structure_in_r²SCAN": {"shape": "One O lies 0.80 Å from a 4-fold site of As, with 3 Al at 1.87 to 1.97 Å and 1 H at 2.30 Å. One H lies between the sites, with 2 Al at 1.69 to 1.86 Å. Those two atoms are 2.30 Å apart.", "point_group": "Cs", "atoms_Å": {"O#1": "0.000 0.000 0.000", "H#2": "2.150 0.584 -0.583", "Al#3": "2.362 1.768 -1.769", "Al#4": "1.710 -0.693 0.691", "Al#5": "-0.795 -0.926 -1.423", "Al#6": "-0.795 1.423 0.926", "Al#7": "-0.784 -3.864 -4.551", "As#8": "0.644 -2.371 2.370", "Al#9": "-0.784 -6.807 -7.494", "As#10": "0.575 -8.304 -9.013", "As#11": "3.338 -2.365 -0.364", "As#12": "0.575 -2.345 -3.054", "As#13": "3.338 0.363 2.364"}, "largest_force_left_eV/Å": 0.007}, "electrons_in_r²SCAN": {"net_spin_μB": 0, "least_gap_within_one_spin_at_the_k_point_eV": 2.07, "energies_of_other_net_spins_above_it_unrelaxed_with_64_sites_and_one_k_point_eV": {"2 μB": 2.12}}, "top_of_the_host's_phonon_bands_in_r²SCAN": "404 cm⁻¹, from the force constants of a perfect cell of 216 sites. Those lack the long-range field of the longest longitudinal optical waves, which may lie higher, or in a gap. Without that field a gap among the optical bands can also close, and a mode in it then isn't listed.", "local_modes": [{"r²SCAN_wavenumber_cm⁻¹": 1618, "degeneracy": 1, "lies": "301% above the host's phonon bands", "motion": "It mainly stretches Al#3–H#2.", "shares_of_its_kinetic_energy": {"H#2": 0.98}, "moves_for_a_longest_of_1": {"H#2": "-0.34 -0.67 0.67"}, "changes_of_bonds_with_those_moves": {"H#2–Al#3": 1.0, "H#2–Al#4": -1.0, "O#1–H#2": -0.67}, "direction_of_H#2's_move": "16° from a ⟨111⟩ direction", "isotopes_in_r²SCAN": [{"change": "D in place of H at H#2", "wavenumber_cm⁻¹": 1155, "shift_cm⁻¹": -463.0, "ratio_of_H's_to_D's": 1.401}], "anharmonic_in_r²SCAN": {"fundamental_cm⁻¹": "not given, as the stretch pulls on the neighbours too hard for one coordinate to describe it, which makes its harmonic value rough too", "change_in_Al#3–H#2_in_Å_and_energy_in_eV": ["-0.362 0.971", "-0.181 0.192", "0.000 0.000", "0.181 0.152", "0.362 0.639", "0.543 1.700"]}, "by_method_with_64_sites_and_one_k_point_cm⁻¹": {"r²SCAN": 1627, "HSE06": 1614, "PBEsol": 1594, "RPBE": 1631, "r²SCAN with harder PAW files at 950 eV": 1624}, "methods'_range_as_%_of_their_mean": 2.3}, {"r²SCAN_wavenumber_cm⁻¹": 751, "degeneracy": 1, "lies": "86% above the host's phonon bands", "motion": "H#2 moves across its bonds to Al#3 and Al#4: a bend, or wag.", "shares_of_its_kinetic_energy": {"H#2": 0.93, "O#1": 0.05}, "moves_for_a_longest_of_1": {"O#1": "-0.05 -0.02 0.02", "H#2": "0.94 -0.24 0.24"}, "changes_of_bonds_with_those_moves": {"H#2–Al#3": 0.24, "O#1–H#2": 0.82}, "direction_of_H#2's_move": "20° from a ⟨100⟩ direction", "isotopes_in_r²SCAN": [{"change": "D in place of H at H#2", "wavenumber_cm⁻¹": 556, "shift_cm⁻¹": -194.3, "ratio_of_H's_to_D's": 1.349}, {"change": "¹⁸O in place of ¹⁶O at O#1", "wavenumber_cm⁻¹": 749, "shift_cm⁻¹": -2.0}], "by_method_with_64_sites_and_one_k_point_cm⁻¹": {"r²SCAN": 767, "HSE06": 723, "PBEsol": 695, "RPBE": 741, "r²SCAN with harder PAW files at 950 eV": 760}, "methods'_range_as_%_of_their_mean": 9.7}, {"r²SCAN_wavenumber_cm⁻¹": 627, "degeneracy": 1, "lies": "55% above the host's phonon bands", "motion": "H#2 moves across its bonds to Al#3 and Al#4: a bend, or wag.", "shares_of_its_kinetic_energy": {"H#2": 0.86, "O#1": 0.09}, "moves_for_a_longest_of_1": {"O#1": "0.00 0.06 0.06", "H#2": "0.00 0.71 0.71"}, "direction_of_H#2's_move": "0° from a ⟨110⟩ direction", "isotopes_in_r²SCAN": [{"change": "D in place of H at H#2", "no_value": "It then mixes with other modes, or no longer counts as local."}, {"change": "¹⁸O in place of ¹⁶O at O#1", "wavenumber_cm⁻¹": 624, "shift_cm⁻¹": -2.5}], "by_method_with_64_sites_and_one_k_point_cm⁻¹": {"r²SCAN": 625, "HSE06": 603, "PBEsol": 563, "RPBE": 596, "r²SCAN with harder PAW files at 950 eV": 629}, "methods'_range_as_%_of_their_mean": 10.4}, {"r²SCAN_wavenumber_cm⁻¹": 537, "degeneracy": 1, "lies": "33% above the host's phonon bands", "shares_of_its_kinetic_energy": {"O#1": 0.68, "Al#5": 0.1, "Al#6": 0.1, "H#2": 0.09}, "moves_for_a_longest_of_1": {"O#1": "0.00 0.48 0.48", "H#2": "0.00 -0.71 -0.71", "Al#5": "-0.07 -0.12 -0.14", "Al#6": "0.07 -0.14 -0.12"}, "changes_of_bonds_with_those_moves": {"O#1–Al#6": -0.8, "O#1–Al#5": 0.8}, "direction_of_O#1's_move": "0° from a ⟨110⟩ direction", "isotopes_in_r²SCAN": [{"change": "D in place of H at H#2", "no_value": "It then mixes with other modes, or no longer counts as local."}, {"change": "¹⁸O in place of ¹⁶O at O#1", "wavenumber_cm⁻¹": 516, "shift_cm⁻¹": -21.2}]}, {"r²SCAN_wavenumber_cm⁻¹": 462, "degeneracy": 1, "lies": "15% above the host's phonon bands", "shares_of_its_kinetic_energy": {"O#1": 0.51, "Al#6": 0.2, "Al#5": 0.2}, "moves_for_a_longest_of_1": {"O#1": "-0.93 0.26 -0.26", "H#2": "-0.78 -0.03 0.03", "Al#3": "0.04 -0.05 0.05", "Al#5": "0.35 0.11 0.31", "Al#6": "0.35 -0.31 -0.10", "Al#7": "0.05 0.00 -0.01", "Al#9": "0.05 0.01 0.00"}, "changes_of_bonds_with_those_moves": {"H#2–Al#4": -0.27, "O#1–Al#6": -0.9, "O#1–Al#5": -0.9, "O#1–Al#4": 0.98}, "direction_of_O#1's_move": "21° from a ⟨100⟩ direction", "isotopes_in_r²SCAN": [{"change": "¹⁸O in place of ¹⁶O at O#1", "wavenumber_cm⁻¹": 450, "shift_cm⁻¹": -12.3}]}, {"r²SCAN_wavenumber_cm⁻¹": 302, "degeneracy": 1, "lies": "in the gap between the host's phonon bands, from 217 to 329 cm⁻¹", "motion": "It's mostly a motion of other atoms, with under a tenth of its kinetic energy on H#2 and O#1.", "shares_of_its_kinetic_energy": {"Al#6": 0.21, "Al#5": 0.2, "Al#4": 0.11, "Al#9": 0.11, "Al#7": 0.1, "As#10": 0.04, "As#12": 0.04}, "moves_for_a_longest_of_1": {"O#1": "-0.28 -0.11 0.12", "H#2": "-0.36 0.08 -0.12", "Al#3": "0.01 0.13 -0.18", "Al#4": "0.68 -0.21 0.19", "Al#5": "-0.70 0.61 0.34", "Al#6": "-0.72 -0.33 -0.60", "Al#7": "0.52 0.32 0.31", "Al#9": "0.56 -0.31 -0.35", "As#10": "0.05 0.18 0.21", "As#11": "-0.08 0.08 0.07", "As#12": "0.05 -0.20 -0.17", "As#13": "-0.08 -0.05 -0.09"}, "changes_of_bonds_with_those_moves": {"H#2–Al#3": 0.12, "H#2–Al#4": 0.17, "O#1–Al#6": -0.34, "O#1–Al#5": -0.34, "O#1–Al#4": 0.9}}, {"r²SCAN_wavenumber_cm⁻¹": 261, "degeneracy": 1, "lies": "in the gap between the host's phonon bands, from 217 to 329 cm⁻¹", "shares_of_its_kinetic_energy": {"Al#3": 0.35, "O#1": 0.35, "H#2": 0.03}, "moves_for_a_longest_of_1": {"O#1": "-0.27 -0.61 0.61", "H#2": "-0.77 0.45 -0.45", "Al#3": "0.15 0.48 -0.49", "Al#4": "-0.10 0.08 -0.07", "Al#5": "0.04 -0.12 0.07", "Al#6": "0.04 -0.07 0.12", "As#11": "0.03 -0.04 -0.02", "As#13": "0.03 0.01 0.04"}, "changes_of_bonds_with_those_moves": {"H#2–Al#3": 0.17, "H#2–Al#4": 0.35, "O#1–Al#4": -0.34}, "direction_of_O#1's_move": "17° from a ⟨110⟩ direction", "isotopes_in_r²SCAN": [{"change": "D in place of H at H#2", "wavenumber_cm⁻¹": 258, "shift_cm⁻¹": -3.7, "ratio_of_H's_to_D's": 1.014}, {"change": "¹⁸O in place of ¹⁶O at O#1", "wavenumber_cm⁻¹": 256, "shift_cm⁻¹": -5.3}]}, {"r²SCAN_wavenumber_cm⁻¹": 250, "degeneracy": 1, "lies": "in the gap between the host's phonon bands, from 217 to 329 cm⁻¹", "shares_of_its_kinetic_energy": {"Al#4": 0.29, "O#1": 0.14, "Al#6": 0.08, "Al#5": 0.08, "As#11": 0.07, "As#13": 0.07}, "moves_for_a_longest_of_1": {"O#1": "-0.87 0.14 -0.12", "H#2": "-0.66 -0.05 0.04", "Al#3": "-0.13 -0.10 0.09", "Al#4": "-1.00 0.03 -0.01", "Al#5": "-0.44 0.05 -0.29", "Al#6": "-0.44 0.31 -0.02", "Al#7": "0.08 0.02 0.00", "As#8": "0.08 0.04 -0.05", "Al#9": "0.07 0.00 -0.02", "As#11": "0.20 -0.20 -0.11", "As#13": "0.20 0.11 0.20"}, "changes_of_bonds_with_those_moves": {"O#1–H#2": 0.1}, "isotopes_in_r²SCAN": [{"change": "¹⁸O in place of ¹⁶O at O#1", "wavenumber_cm⁻¹": 248, "shift_cm⁻¹": -2.2}]}, {"r²SCAN_wavenumber_cm⁻¹": 238, "degeneracy": 1, "lies": "in the gap between the host's phonon bands, from 217 to 329 cm⁻¹", "shares_of_its_kinetic_energy": {"Al#5": 0.19, "Al#6": 0.18, "O#1": 0.12, "As#10": 0.11, "As#12": 0.11, "Al#4": 0.04, "As#13": 0.03}, "moves_for_a_longest_of_1": {"O#1": "0.01 0.65 0.76", "H#2": "-0.03 -0.24 -0.23", "Al#4": "0.01 0.26 0.39", "Al#5": "0.10 0.57 0.78", "Al#6": "-0.06 0.74 0.58", "Al#7": "-0.03 -0.06 -0.06", "Al#9": "0.02 -0.07 -0.05", "As#10": "-0.15 -0.31 -0.28", "As#11": "0.12 -0.12 -0.05", "As#12": "0.17 -0.27 -0.31", "As#13": "-0.15 -0.06 -0.14"}, "isotopes_in_r²SCAN": [{"change": "¹⁸O in place of ¹⁶O at O#1", "wavenumber_cm⁻¹": 236, "shift_cm⁻¹": -1.8}]}, {"r²SCAN_wavenumber_cm⁻¹": 234, "degeneracy": 1, "lies": "in the gap between the host's phonon bands, from 217 to 329 cm⁻¹", "shares_of_its_kinetic_energy": {"Al#4": 0.33, "As#8": 0.21, "O#1": 0.11, "Al#3": 0.05}, "moves_for_a_longest_of_1": {"O#1": "-0.10 -0.56 0.49", "H#2": "-0.51 -0.11 0.13", "Al#3": "-0.12 -0.27 0.26", "Al#4": "-0.20 -0.72 0.67", "Al#5": "0.10 -0.07 0.07", "Al#6": "0.11 -0.14 0.01", "As#8": "0.14 0.32 -0.34", "As#11": "-0.05 0.06 0.01", "As#13": "-0.04 0.00 -0.04"}, "changes_of_bonds_with_those_moves": {"H#2–Al#3": -0.16, "H#2–Al#4": 0.71, "O#1–H#2": -0.18}, "isotopes_in_r²SCAN": [{"change": "¹⁸O in place of ¹⁶O at O#1", "wavenumber_cm⁻¹": 233, "shift_cm⁻¹": -1.9}]}], "light_atoms_in_r²SCAN": [{"atom": "H#2", "neighbours_Å": {"Al#3": 1.689, "Al#4": 1.856}, "angle_between_them_°": 174, "principal_axes": [{"axis": "-0.34 -0.67 0.67", "force_constant_eV/Å²": 9.54, "own_wavenumber_cm⁻¹": 1604, "quartiles_cm⁻¹": [1620, 1620, 1620]}, {"axis": "-0.94 0.24 -0.24", "force_constant_eV/Å²": 1.97, "own_wavenumber_cm⁻¹": 728, "quartiles_cm⁻¹": [750, 750, 750]}, {"axis": "0.00 0.71 0.71", "force_constant_eV/Å²": 1.37, "own_wavenumber_cm⁻¹": 608, "quartiles_cm⁻¹": [630, 630, 630]}], "harmonic_zero_point_energy_saved_by_D_meV": 53}, {"atom": "O#1", "neighbours_Å": {"Al#6": 1.875, "Al#5": 1.875, "Al#4": 1.97, "H#2": 2.303}, "principal_axes": [{"axis": "0.00 0.71 0.71", "force_constant_eV/Å²": 14.2, "own_wavenumber_cm⁻¹": 492, "quartiles_cm⁻¹": [540, 540, 540]}, {"axis": "0.99 -0.12 0.12", "force_constant_eV/Å²": 10.6, "own_wavenumber_cm⁻¹": 425, "quartiles_cm⁻¹": [340, 460, 460]}, {"axis": "0.17 0.70 -0.70", "force_constant_eV/Å²": 5.59, "own_wavenumber_cm⁻¹": 308, "quartiles_cm⁻¹": [260, 260, 340]}]}], "bonds_by_method_with_64_sites_and_one_k_point_Å": {"H#2–Al#3": {"r²SCAN": 1.687, "HSE06": 1.682, "PBEsol": 1.702, "RPBE": 1.691, "r²SCAN with harder PAW files at 950 eV": 1.686}, "mean from O#1 to Al#6 and Al#5": {"r²SCAN": 1.875, "HSE06": 1.875, "PBEsol": 1.876, "RPBE": 1.884, "r²SCAN with harder PAW files at 950 eV": 1.875}}, "host_crystal": {"primitive_cell_Å": ["2.8394 -2.8394 0.0000", "-2.8394 0.0000 -2.8393", "2.8394 2.8394 0.0000"], "supercell_matrices": {"64 sites": [[-2, -4, -2], [-2, 0, 2], [-2, 0, -2]]}}, "run_times": ["r²SCAN relaxation, force constants and local modes, in VASP, in the small cell, on a 2×2×2 k-mesh (65 atoms): 4,813 s on 32 vCPUs (AMD EPYC).", "r²SCAN relaxation and displacements, in VASP, in the small cell (65 atoms): 467 s on 16 vCPUs (AMD EPYC).", "HSE06 relaxation and displacements, in VASP, in the small cell (65 atoms): 782 s on 32 vCPUs (AMD EPYC).", "PBEsol relaxation and displacements, in VASP, in the small cell (65 atoms): 215 s on 16 vCPUs (AMD EPYC).", "RPBE relaxation and displacements, in VASP, in the small cell (65 atoms): 259 s on 16 vCPUs (AMD EPYC).", "r²SCAN relaxation and displacements, in VASP, in the small cell, with harder PAW files at 950 eV (65 atoms): 3,518 s on 16 vCPUs (AMD EPYC).", "r²SCAN single point at another spin, in VASP, in the small cell (65 atoms): 143 s on 16 vCPUs (AMD EPYC)."]}